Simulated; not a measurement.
{"series": "Adsorption of compounds of Ti on fluorinated β-Ga₂O₃(010), with 2.9 terminal F and 8.7 bridging F per nm²", "what_changes": "the ligands", "about": "These values are gathered from the members' own records, and the series may have further members that aren't given here. A pair of members is compared in the methods that have both. The methods disagree on it if two put it in opposite orders, each by more than any stated margin, and it's otherwise too close to tell if one is within that margin. Signs are counted likewise. A percentage is null where the mean size is within the margin. Agreement between methods doesn't show that they're right.", "quantities": [{"quantity": "adsorption energy, in eV", "methods_and_checks": ["Plane-wave PAW DFT, with one adsorbate in a periodic slab's cell. A learned potential proposed the poses, r²SCAN+rVV10 relaxed the best, and the other functionals took its lowest structure, which they relaxed again on metals and left as it was elsewhere, so another form may be lower in them. Each value is for the lowest structure found in which the adsorbate stays whole, counted from the clean slab and the free adsorbate, and is negative for binding. A member that reacted in every start, or in effect in its lowest structure, is missing. Reactions weren't searched for and no barrier was calculated, so a member with no remark on a lower product may be only metastable too. Members can also differ in their cell, as each one's coverage shows, and unlike surfaces in their slab's thickness and in how fully they're ended."], "members": [{"member": "TiCl4", "note": "0.7 per nm²; Ti bonded to the surface's F at 2.00 Å; counted from a metastable form of the clean slab; its class is unchecked against measurements", "r²SCAN+rVV10": -1.5, "rev-vdW-DF2": -1.15, "RPBE-D3": -0.86, "HSE06-D3": -1.47, "ωB97M-V": -1.44}, {"member": "Ti(NMe2)4", "note": "0.7 per nm²; Ti bonded to the surface's F at 2.05 Å; counted from a metastable form of the clean slab; its class is unchecked against measurements", "r²SCAN+rVV10": -3.68, "rev-vdW-DF2": -3.05, "RPBE-D3": -2.85, "HSE06-D3": -3.42, "ωB97M-V": -3.69}, {"member": "Ti(OiPr)4", "note": "0.5 per nm²; Ti bonded to the surface's F at 2.00 Å; counted from a metastable form of the clean slab; its class is unchecked against measurements", "r²SCAN+rVV10": -3.48, "rev-vdW-DF2": -2.78, "RPBE-D3": -2.37, "HSE06-D3": -3.16, "ωB97M-V": -3.44}], "agreement": {"margin": 0.05, "all methods": {"on_each_member's_sign": {"agree": 3, "disagree": 0}, "on_each_pair's_order": {"agree": 3, "disagree": 0}}, "rev-vdW-DF2 against r²SCAN+rVV10": {"on_each_member's_sign": {"agree": 3, "disagree": 0}, "on_each_pair's_order": {"agree": 3, "disagree": 0}, "mean_difference": 0.56, "mean_absolute_difference_as_percent_of_the_mean_size": 19.4, "mean_absolute_difference_in_changes_between_members_as_percent_of_their_mean_size": 16.1}, "RPBE-D3 against r²SCAN+rVV10": {"on_each_member's_sign": {"agree": 3, "disagree": 0}, "on_each_pair's_order": {"agree": 3, "disagree": 0}, "mean_difference": 0.86, "mean_absolute_difference_as_percent_of_the_mean_size": 29.8, "mean_absolute_difference_in_changes_between_members_as_percent_of_their_mean_size": 21.6}, "HSE06-D3 against r²SCAN+rVV10": {"on_each_member's_sign": {"agree": 3, "disagree": 0}, "on_each_pair's_order": {"agree": 3, "disagree": 0}, "mean_difference": 0.203, "mean_absolute_difference_as_percent_of_the_mean_size": 7.0, "mean_absolute_difference_in_changes_between_members_as_percent_of_their_mean_size": 13.3}, "ωB97M-V against r²SCAN+rVV10": {"on_each_member's_sign": {"agree": 3, "disagree": 0}, "on_each_pair's_order": {"agree": 3, "disagree": 0}, "mean_difference": 0.03, "mean_absolute_difference_as_percent_of_the_mean_size": 1.3, "mean_absolute_difference_in_changes_between_members_as_percent_of_their_mean_size": 3.2}}}]}